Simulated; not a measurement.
{"series": "Pairs of B on a site of C with a defect on a site of Si in 4H-SiC, at the charge -1", "what_changes": "the partner", "about": "These values are gathered from the members' own records, and the series may have further members that aren't given here. A pair of members is compared in the methods that have both. The methods disagree on it if two put it in opposite orders, each by more than any stated margin, and it's otherwise too close to tell if one is within that margin. Signs are counted likewise. A percentage is null where the mean size is within the margin. Agreement between methods doesn't show that they're right.", "quantities": [{"quantity": "the relaxation volume with the Fermi level tied to the valence band's edge, in Å³", "methods_and_checks": ["Plane-wave PAW DFT, from supercells' stresses, with each method on its own lattice. Against measurements, and as a share of their mean size, HSE06 missed the volumes of 12 dopants in Si, Ge, GaAs and diamond by 20% on average, the pressure shifts of 16 levels in Si, Ge, GaAs and InP by 19%, and the traceless dipoles of 6 defects in Si and diamond by 26%, with every clear sign right. Most of those levels' shifts are largely the band's own. No other host was checked, and so no oxide or nitride."], "members": [{"member": "Al on a site of Si", "HSE06": 8.4, "DD-r²SCAN": 8.4, "r²SCAN": 8.3}, {"member": "B on a site of Si", "HSE06": -1.2, "DD-r²SCAN": -0.9, "r²SCAN": -1.1}, {"member": "Be on a site of Si", "HSE06": 4.2, "DD-r²SCAN": 4.4, "r²SCAN": 4.1}, {"member": "Ga on a site of Si", "HSE06": 9.1, "DD-r²SCAN": 9.1, "r²SCAN": 8.9}, {"member": "Ge on a site of Si", "HSE06": 8.1, "DD-r²SCAN": 8.1, "r²SCAN": 8.1}, {"member": "Mg on a site of Si", "HSE06": 11.5, "DD-r²SCAN": 11.5, "r²SCAN": 11.5}, {"member": "Sc on a site of Si", "HSE06": 13.5, "DD-r²SCAN": 13.6, "r²SCAN": 13.5}, {"member": "vanadium on a site of Si", "HSE06": 8.3, "DD-r²SCAN": 8.5, "r²SCAN": 8.3}], "agreement": {"margin": 0.7, "all methods": {"on_each_member's_sign": {"agree": 8, "disagree": 0}, "on_each_pair's_order": {"agree": 23, "disagree": 0, "too_close_to_tell": 5}}, "DD-r²SCAN against HSE06": {"on_each_member's_sign": {"agree": 8, "disagree": 0}, "on_each_pair's_order": {"agree": 23, "disagree": 0, "too_close_to_tell": 5}, "mean_difference": 0.1, "mean_absolute_difference_as_percent_of_the_mean_size": 1.2, "mean_absolute_difference_in_changes_between_members_as_percent_of_their_mean_size": 2.7}, "r²SCAN against HSE06": {"on_each_member's_sign": {"agree": 8, "disagree": 0}, "on_each_pair's_order": {"agree": 23, "disagree": 0, "too_close_to_tell": 5}, "mean_difference": -0.0375, "mean_absolute_difference_as_percent_of_the_mean_size": 0.8, "mean_absolute_difference_in_changes_between_members_as_percent_of_their_mean_size": 2.0}}}]}